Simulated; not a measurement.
{"property": "nucleation of a metal on a surface: a small cluster, flat against heaped", "metal": "Nb", "atoms": 4, "substrate": "α-cristobalite SiO₂(101) with 2.4 OSiMe₃ and 2.4 OH per nm²", "series": ["Nb clusters on α-cristobalite SiO₂(101) with 2.4 OSiMe₃ and 2.4 OH per nm², by the number of atoms", "Clusters of 4 atoms on α-cristobalite SiO₂(101) with 2.4 OSiMe₃ and 2.4 OH per nm², by the metal", "Clusters of 4 Nb atoms, by the substrate"], "slab": "The slab was cut from the bulk crystal, with two sheets of tetrahedra. Its lowest layers are held at the bulk's places, and their cut bonds are capped with H. Its top was annealed with the learned potential PET-MAD-S 1.6, and r²SCAN+rVV10 then chose among several forms. SiMe₃ took the place of H in half of the silanols. Its cell has 160 atoms. The groups are crowded, and this is one of several ways to place them.", "method": "Plane-wave PAW DFT, with a dipole correction, a 2×2 k-mesh and 0.03 eV of Gaussian smearing, from which the energies are extrapolated to none. r²SCAN+rVV10 (cutoff 570 eV) chose the structures. PBEsol (510 eV) and rev-vdW-DF2 (510 eV) relaxed those again wherever they give a value, with no wider search. All are on r²SCAN+rVV10's lattice. HSE06+D3(BJ) (510 eV) gives single points on r²SCAN+rVV10's structures. In the DFT code each final energy had a search for lower electronic states with collinear spins, which doesn't try every magnetic order. There is no spin–orbit, zero-point or thermal term, and no vibrations were calculated. The free atom is in each method's lowest state, which needn't be the real atom's.", "search": "The learned potentials PET-MAD-S v1.6.0 and PET-OMat-S v1.0.0 (with D3) and a third one relaxed 542 random, grown and altered starts, some of them as deep as the lone adatom, and any that split or came within 4.3 Å of its periodic image was dropped. r²SCAN+rVV10 at 450 eV on a 1×1 k-mesh shifted off Γ began to relax 44 of their low structures, and went on with 13, of which 8 had the full settings. A potential also chose some of the relaxations' steps, but every structure here ends on DFT's own forces (at most 0.06 eV/Å, or 0.08 in the other relaxed methods).", "definitions": "A cluster is heaped if an atom sits on top of others, or stands over 1.2 Å above one and clearly further from the slab, so an upright one counts. Any other is called flat, and can be tilted, puckered or even three-dimensional. Either may be a saddle. One under which a bond of the slab has parted counts apart, as reacted. Reactions, alloying and defects weren't searched for. But for their difference, the energies are of the lower of flat and heaped, and a positive binding is a gain.", "known_errors": "This method missed our own marks against measurements. In r²SCAN+rVV10, dimers' binding on metals had a median error of 47% (0.09 eV; always guessing the measured median gives 34%), too strong in 6 of 14, with the right sign in 10 of 11 changes over 0.1 eV. Lone atoms' binding, nearly all on metals, had a median error of 26% (0.53 eV; always guessing the measured median gives 15%), too strong in 21 of 26, with the right sign in 48 of 62 changes over 0.1 eV. Whether the flat cluster of six is the lower gave the observed wetting in 50 of 59 pairs, and wrongly said 'wets' in 9 and 'does not wet' in 0, while guessing that metals alone are wetted gets 50. No nitride, silica or passivated face was among these. A search of twice the effort from another seed, on 25 random pairs of this sort, ended over 0.1 eV lower for 8 of 129 structures and as much higher for 1 (by at most 1.2 eV, or 11% of that one's binding against free atoms). It found 6 forms that the first hadn't, and missed 3. With a denser mesh (and a metal one layer thicker) or a wider sheet, the binding per atom of 12 clusters of four against free atoms moved by at most 0.09 eV (2%). Heaped less flat moved by at most 0.11 eV (10% of its mean size), but for one case whose new search missed the lowest heap, by 2.0 eV.", "doubts": ["Some of these results are doubtful; see the notes after them."], "energies_eV": {"heaped less flat, for the whole cluster (positive if flat is lower)": {"r²SCAN+rVV10": -0.21, "PBEsol": 0.02, "HSE06+D3(BJ)": -0.27}, "binding per atom, against lone adatoms": {"r²SCAN+rVV10": 2.53, "PBEsol": 3.51, "HSE06+D3(BJ)": 2.41}, "binding of the last atom, against a lone adatom": {"r²SCAN+rVV10": 3.88, "PBEsol": 4.78}, "energy per atom over the bulk metal": {"r²SCAN+rVV10": 3.21, "PBEsol": 3.25}, "binding per atom, against free atoms": {"r²SCAN+rVV10": 3.55, "PBEsol": 4.45, "HSE06+D3(BJ)": 3.48}, "binding against two clusters, of 2 and 2 atoms": {"r²SCAN+rVV10": 4.09, "HSE06+D3(BJ)": 4.11}}, "agreement_on_the_sign": {"heaped less flat, for the whole cluster (positive if flat is lower)": "too close to tell, as a value is within 0.05 eV of zero", "binding per atom, against lone adatoms": "all 3 methods agree"}, "changes_of_form": ["In rev-vdW-DF2 the heaped cluster reacted with the surface."], "reacted_over_the_lowest_intact_in_r²SCAN+rVV10_eV": -2.96, "structures_in_r²SCAN+rVV10": {"surface_cell_ang": [[12.86, 0.0], [-2.05, 12.69]], "flat": {"shape": "planar", "raised_atoms": 0, "distances_between_neighbours_ang": [2.31, 2.42, 2.45, 2.48, 2.78], "each_atom's_nearest_in_the_slab_ang": ["H 2.21, O 2.34, H 2.44, C 2.62", "O 2.21", "H 2.34, H 2.44, O 2.70, C 2.70", "H 2.09, O 2.28, O 2.58"], "heights_over_the_clean_slab's_highest_atom_but_H_ang": [-2.24, -1.98, -2.16, -2.76], "largest_move_of_a_slab_atom_but_H_ang": 1.66, "bader_charge_e": 1.51, "atoms'_Hirshfeld_moments_muB": [0.0, -0.1, -0.9, -0.6], "moment_of_the_cell_muB": -2.0, "highest_filled_and_lowest_empty_level_on_the_mesh_from_the_vacuum_eV": [-2.42, -1.71], "binding_within_the_cluster_lifted_off_and_frozen_eV": 11.31, "binding_of_that_frozen_cluster_to_the_slab_eV": 2.68, "distance_to_its_periodic_image_ang": 9.0, "atoms_from_its_middle_ang": ["Nb 0.09 -1.41 0.05", "Nb -0.09 1.35 0.30", "Nb -1.92 -0.06 0.13", "Nb 1.92 0.12 -0.48"], "nearest_slab_atoms_ang": ["H 2.49 0.22 1.53", "O -0.17 2.88 -1.28", "H -0.57 -2.17 2.02", "O 1.34 -0.11 -2.67", "O 0.09 -2.45 -2.05", "H -3.23 0.51 1.97", "H -3.03 -1.27 1.92", "H 0.82 -3.23 1.50", "Si 0.39 1.43 -2.23", "O 3.96 -1.37 -1.00", "C -0.19 -3.22 1.93", "C 3.53 0.70 1.54", "H 1.33 2.57 2.20", "O -3.38 0.53 -2.06", "C -3.76 -0.46 2.05", "H 3.60 -2.03 -0.39", "H 4.26 0.12 0.98", "H -1.05 3.21 -1.51", "H 1.37 3.69 0.81", "C 1.94 3.32 1.66", "O -1.23 -4.21 -0.60", "Si -1.18 -3.50 -2.04", "Si 1.12 -1.64 -3.08", "O -4.94 -0.97 -0.60", "O 3.96 2.68 -0.43", "H 2.31 -3.85 -0.05", "Si 3.57 2.54 1.17"]}, "heaped": {"shape": "three-dimensional", "raised_atoms": 1, "distances_between_neighbours_ang": [2.34, 2.38, 2.61, 2.63, 2.77, 2.9], "each_atom's_nearest_in_the_slab_ang": ["O 2.49, O 2.51, Si 2.60, H 2.78", "H 2.96, H 3.11", "H 2.15, O 2.24, H 2.31", "H 2.24, O 2.30, O 2.57"], "heights_over_the_clean_slab's_highest_atom_but_H_ang": [-2.65, -0.33, -2.09, -2.09], "largest_move_of_a_slab_atom_but_H_ang": 1.12, "bader_charge_e": 1.45, "atoms'_Hirshfeld_moments_muB": [0.1, -0.1, 0.5, 1.0], "moment_of_the_cell_muB": 2.0, "highest_filled_and_lowest_empty_level_on_the_mesh_from_the_vacuum_eV": [-2.67, -1.87], "binding_within_the_cluster_lifted_off_and_frozen_eV": 11.59, "binding_of_that_frozen_cluster_to_the_slab_eV": 2.6, "distance_to_its_periodic_image_ang": 10.2, "atoms_from_its_middle_ang": ["Nb 0.17 -1.32 -0.86", "Nb 0.32 -0.09 1.46", "Nb -1.60 0.18 -0.30", "Nb 1.11 1.23 -0.30"], "nearest_slab_atoms_ang": ["H -2.95 -1.38 0.30", "O -0.75 1.87 -1.50", "H 1.35 2.68 1.39", "H -3.09 0.06 1.45", "O 0.73 -0.91 -3.25", "O -0.29 -3.17 -2.49", "O 3.50 1.97 -0.89", "Si -0.14 0.49 -2.70", "C -3.59 -0.85 1.07", "C 2.03 3.47 0.98", "H 2.91 -1.37 -1.29", "H 1.53 4.00 0.17", "H -1.19 2.69 -1.77", "H -1.10 -2.86 1.43", "Si 0.60 -2.44 -3.68", "Si 3.74 2.87 0.53", "H 1.59 -3.83 0.53", "O -3.95 -0.12 -2.58", "O -1.55 0.34 -3.63", "H -4.64 1.61 -0.62"]}, "reacted": {"shape": "planar", "distances_between_neighbours_ang": [2.41, 2.46, 2.48, 2.57, 2.89], "each_atom's_nearest_in_the_slab_ang": ["H 1.90, H 2.13, O 2.32, C 2.67", "H 1.90, H 1.96, O 2.16", "H 1.88, H 1.88, C 2.24", "H 1.94, C 2.16, O 2.35"], "heights_over_the_clean_slab's_highest_atom_but_H_ang": [-2.03, -1.36, -1.32, -2.35], "slab_bonds_parted": {"C–H": 2, "H–O": 1}, "largest_move_of_a_slab_atom_but_H_ang": 1.3, "bader_charge_e": 3.55, "atoms'_Hirshfeld_moments_muB": [-0.4, 0.8, -0.6, 0.1], "moment_of_the_cell_muB": 0.0, "highest_filled_and_lowest_empty_level_on_the_mesh_from_the_vacuum_eV": [-2.73, -1.91], "distance_to_its_periodic_image_ang": 9.8, "atoms_from_its_middle_ang": ["Nb 1.25 -1.52 -0.26", "Nb 1.14 0.86 0.40", "Nb -1.37 1.43 0.45", "Nb -1.02 -0.78 -0.59"], "nearest_slab_atoms_ang": ["H -0.44 1.00 -1.12", "H -0.08 1.48 1.81", "H 1.50 -0.70 1.43", "H 0.13 -2.60 1.19", "O 2.09 0.29 -1.45", "C -2.09 -0.52 1.28", "H 2.93 1.67 1.40", "O -2.03 -0.49 -2.69", "H 1.73 -3.54 0.99", "H 2.82 2.67 -0.16", "O -1.91 3.34 -1.27", "O -3.46 -1.70 -0.99", "C 0.70 -3.57 1.36", "H -3.79 1.26 -0.84", "C 3.37 2.49 0.77", "O 1.61 -3.25 -2.44", "Si -3.70 -0.84 0.53", "H -1.79 -0.93 2.24", "H -2.05 4.21 -0.86", "Si -3.44 -1.34 -2.55", "C -4.44 0.77 -0.10", "H -4.58 1.46 0.73", "H -2.43 -3.59 0.32", "Si 1.92 0.12 -3.02", "Si -1.08 0.42 -3.67", "O 0.41 -0.17 -3.60"]}}, "states_in_HSE06+D3(BJ)": {"flat": {"moment_of_the_cell_muB": -2.0, "highest_filled_and_lowest_empty_level_on_the_mesh_from_the_vacuum_eV": [-2.61, -1.39]}, "heaped": {"moment_of_the_cell_muB": 2.0, "highest_filled_and_lowest_empty_level_on_the_mesh_from_the_vacuum_eV": [-2.79, -1.59]}, "clean slab": {"band_edges_from_the_vacuum_on_a_2x2_mesh_through_Gamma_eV": [-7.51, -0.78]}, "D3's_part_of_heaped_less_flat_which_can_jump_with_coordination_eV": 0.21}, "lone_adatom": {"binding_against_the_free_atom_eV": {"r²SCAN+rVV10": 1.02, "PBEsol": 0.94, "rev-vdW-DF2": 1.0, "HSE06+D3(BJ)": 1.07}, "in_r²SCAN+rVV10": {"each_atom's_nearest_in_the_slab_ang": ["O 2.30"], "heights_over_the_clean_slab's_highest_atom_but_H_ang": [-1.72], "largest_move_of_a_slab_atom_but_H_ang": 0.22, "bader_charge_e": 0.21, "atoms'_Hirshfeld_moments_muB": [4.3], "moment_of_the_cell_muB": 5.0, "highest_filled_and_lowest_empty_level_on_the_mesh_from_the_vacuum_eV": [-3.05, -1.76]}}, "free_atom's_unpaired_electrons": {"r²SCAN+rVV10": 5.0, "PBEsol": 5.0, "rev-vdW-DF2": 5.0, "HSE06+D3(BJ)": 5.0}, "bulk_metal_cohesive_energy_eV": {"r²SCAN+rVV10": 6.76, "PBEsol": 7.7, "rev-vdW-DF2": 7.34}, "clean_slab_in_r²SCAN+rVV10": {"band_edges_from_the_vacuum_on_a_2x2_mesh_through_Gamma_eV": [-6.86, -0.93]}, "other_runs": "Those of the lone adatom, the clean slab and the other references are in this pair's record of two atoms, and each smaller cluster's in its own.", "notes_on_the_results": {"doubts": ["The lone adatom lies 1.7 Å below the slab's highest atom but H, and so in the surface or a hollow of it.", "Under the flat cluster of 3, a slab atom over 4.5 Å away moved by 1.0 Å, so its energy may include a change of the surface itself.", "An atom of the flat cluster of 3 lies 2.5 Å below the slab's highest atom but H, and so in the surface or a hollow of it.", "Under the heaped cluster of 3, a slab atom over 4.5 Å away moved by 0.9 Å, so its energy may include a change of the surface itself.", "An atom of the heaped cluster of 3 lies 2.2 Å below the slab's highest atom but H, and so in the surface or a hollow of it.", "Under the flat cluster, a slab atom over 4.5 Å away moved by 1.7 Å, so its energy may include a change of the surface itself.", "An atom of the flat cluster lies 2.8 Å below the slab's highest atom but H, and so in the surface or a hollow of it.", "Under the heaped cluster, a slab atom over 4.5 Å away moved by 0.9 Å, so its energy may include a change of the surface itself.", "An atom of the heaped cluster lies 2.6 Å below the slab's highest atom but H, and so in the surface or a hollow of it.", "The flat cluster lies down in the surface or beneath it, and the heaped one higher, so heaped less flat compares two places, and isn't a preference of shape.", "With 1, 2, 3 and 4 Nb a reacted structure lies lower in r²SCAN+rVV10, so the intact ones that the energies use are only metastable.", "The program questioned the state or energy of the free atom in PBEsol (fractionally_occupied_shell) and the free atom in rev-vdW-DF2 (fractionally_occupied_shell)."]}, "run_times": ["relaxations with a learned potential, and not DFT, 5 runs (164 atoms): 1 to 40 s each on one shared H100.", "search for a cluster's structures on the learned potential PET-MAD-S v1.6.0 (164 atoms): 2,613 s on 8 vCPUs (AMD EPYC).", "search for a cluster's structures on the learned potential PET-OMat-S v1.0.0 (164 atoms): 1,474 s on 8 vCPUs (Intel Xeon).", "r²SCAN+rVV10 points of a first look at a cluster, in the DFT code, 11 runs (164 atoms): 15 to 30 s each on one H100.", "r²SCAN+rVV10 points of a first look at a cluster (first steps chosen on PET-MAD-S v1.6.0, corrected to them), in the DFT code, 15 runs (164 atoms): 25 to 64 s each on one H100.", "r²SCAN+rVV10 points of a first look at a cluster (first steps chosen on PET-OMat-S v1.0.0, corrected to them), in the DFT code, 18 runs (164 atoms): 24 to 44 s each on one H100.", "r²SCAN+rVV10 points that relax a cluster, in the DFT code, 5 runs (164 atoms): 17 to 65 s each on one H100.", "r²SCAN+rVV10 points that relax a cluster (first steps chosen on PET-MAD-S v1.6.0, corrected to them), in the DFT code, 7 runs (164 atoms): 30 to 96 s each on one H100.", "r²SCAN+rVV10 points that relax a cluster (first steps chosen on PET-OMat-S v1.0.0, corrected to them), in the DFT code (164 atoms): 71 s on one H100.", "r²SCAN+rVV10 points that relax a cluster, with the search for lower states, in the DFT code, 4 runs (164 atoms): 35 to 67 s each on one H100.", "search for a cluster's structures at the lone adatom's depth, on the learned potential PET-MAD-S v1.6.0, 3 runs (164 atoms): 559 to 684 s each on 16 vCPUs (AMD EPYC).", "search for a cluster's structures at the lone adatom's depth, on the learned potential PET-OMat-S v1.0.0, 3 runs (164 atoms): 298 to 654 s each on 16 vCPUs (AMD EPYC, Intel Xeon).", "r²SCAN+rVV10 points that relax a cluster, with the search for lower states (first steps chosen on PET-MAD-S v1.6.0, corrected to them), in the DFT code, 4 runs (164 atoms): 48 to 105 s each on one H100.", "PBEsol points that relax a cluster, with the search for lower states (first steps chosen on PET-MAD-S v1.6.0, corrected to them), in the DFT code, 2 runs (164 atoms): 64 to 109 s each on one H100.", "rev-vdW-DF2 points that relax a cluster, with the search for lower states (first steps chosen on PET-MAD-S v1.6.0, corrected to them), in the DFT code, 2 runs (164 atoms): 85 to 114 s each on one H100.", "HSE06+D3(BJ) single point of a cluster on its slab, with the search for lower states, in the DFT code, 2 runs (164 atoms): 126 to 130 s each on one H100.", "r²SCAN+rVV10 single points of a cluster lifted off its slab, with the search for lower states, in the DFT code, 2 runs (4 atoms): 29 to 30 s each on one H100.", "rev-vdW-DF2 points that relax a cluster, with the search for lower states, in the DFT code, 2 runs (164 atoms): 42 to 65 s each on one H100."]}